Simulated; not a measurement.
{"material": "amorphous Si₈₀Al₂₀ oxynitride with 24% N", "family": "silicate, aluminate and oxynitride glasses", "design": {"Al": 20, "Mg": 0, "Sr": 0, "La": 0, "Y": 0, "Sc": 0, "Ta": 0, "Ti": 0, "nitrogen": 24}, "nominal_atomic_percent": {"Si": 29.67, "Al": 7.42, "O": 47.81, "N": 15.1}, "method": "One small cell of this glass, which a learned potential quenched from the melt. r²SCAN in the DFT code relaxed the atoms without spin, in a cell whose volume the potential had set, and HSE06 was run on the result. A gap lies between a cell's highest filled and lowest empty levels at Γ, so tail and defect states count. The formation energy is from the elements' crystals and O₂ and N₂ molecules, with no correction. The quench is many orders of magnitude faster than any real melt's, and the glass has no hydrogen or pores, so a deposited film may be denser or lighter. This composition may crystallise, unmix or lose nitrogen when it is really melted.", "check_against_measurements": "None of these values has been checked against measurements.", "atoms_in_the_cell": {"Al": 6, "N": 12, "O": 39, "Si": 24}, "shows_crystalline_order": false, "formation_energy_ev_per_atom": -2.409, "r2scan_gap_ev": 4.0, "hse06_gap_ev": 4.968, "relaxation": {"converged": true, "steps": 7, "energy_change_ev": -0.116, "largest_force_left_ev_per_angstrom": 0.052}, "structure_from_the_learned_potential": {"cubic_cell_side_angstrom": 10.161, "positions_angstrom": {"Al": [[7.271, 4.678, 4.111], [8.521, 6.819, 5.183], [5.224, 0.542, 5.333], [4.597, 3.752, 4.525], [2.12, 2.214, 3.213], [1.481, 0.888, 10.121]], "N": [[0.14, 7.047, 5.609], [4.796, 4.782, 6.045], [6.638, 1.097, 9.93], [2.68, 5.858, 7.529], [8.142, 3.105, 4.654], [9.715, 9.639, 6.593], [9.684, 7.585, 1.673], [8.331, 3.341, 9.48], [5.621, 4.641, 3.325], [6.771, 3.192, 7.251], [3.846, 7.699, 9.158], [8.05, 2.364, 1.992]], "O": [[4.644, 7.43, 6.61], [2.816, 6.34, 4.858], [4.705, 6.246, 1.204], [2.71, 3.417, 2.12], [0.413, 2.242, 0.026], [8.506, 9.026, 9.621], [7.02, 4.905, 1.086], [3.032, 2.81, 4.726], [6.097, 6.013, 8.154], [9.872, 2.186, 7.572], [0.595, 9.686, 1.083], [4.338, 8.865, 1.559], [0.736, 7.601, 8.44], [1.507, 8.273, 3.478], [7.37, 5.533, 5.807], [1.493, 1.208, 6.004], [9.468, 4.731, 1.425], [5.62, 0.898, 2.233], [7.044, 0.634, 5.721], [0.594, 4.396, 8.534], [7.838, 8.394, 5.12], [2.87, 4.228, 9.718], [5.602, 2.298, 4.905], [0.4, 2.361, 3.311], [4.805, 9.585, 4.135], [2.938, 0.699, 2.799], [1.274, 0.265, 8.522], [7.969, 9.881, 1.754], [8.942, 0.566, 4.123], [2.181, 8.416, 6.803], [6.258, 8.749, 8.389], [2.241, 7.466, 1.064], [4.068, 1.027, 6.517], [0.776, 5.844, 3.27], [4.931, 3.547, 0.834], [2.64, 3.156, 7.333], [8.388, 5.977, 3.551], [7.826, 0.851, 7.946], [3.055, 1.61, 0.189]], "Si": [[9.086, 9.029, 0.966], [9.583, 6.011, 2.384], [8.459, 9.837, 5.388], [3.741, 6.092, 6.186], [5.265, 7.475, 8.128], [4.356, 10.089, 2.661], [2.391, 7.439, 8.159], [8.203, 3.787, 0.972], [3.846, 7.549, 0.731], [3.352, 3.135, 0.676], [6.245, 4.893, 6.932], [5.488, 4.855, 1.659], [0.517, 8.193, 6.845], [8.999, 2.113, 3.507], [7.02, 1.066, 1.45], [1.352, 6.882, 4.396], [1.122, 8.239, 1.903], [7.06, 2.374, 5.716], [2.858, 2.027, 6.216], [0.489, 0.79, 7.22], [9.94, 3.06, 8.962], [7.247, 9.897, 8.992], [2.207, 4.415, 8.269], [7.279, 2.254, 8.685]]}}, "structure_relaxed_by_dft": {"cubic_cell_side_angstrom": 10.161, "positions_angstrom": {"Al": [[7.251, 4.662, 4.09], [8.523, 6.803, 5.182], [5.196, 0.54, 5.325], [4.568, 3.744, 4.501], [2.126, 2.229, 3.224], [1.508, 0.924, 10.111]], "N": [[0.142, 7.056, 5.607], [4.789, 4.784, 6.026], [6.675, 1.092, 9.95], [2.678, 5.858, 7.519], [8.135, 3.088, 4.654], [9.724, 9.626, 6.59], [9.685, 7.578, 1.683], [8.322, 3.326, 9.48], [5.611, 4.612, 3.3], [6.758, 3.178, 7.246], [3.848, 7.695, 9.154], [8.057, 2.361, 2.001]], "O": [[4.641, 7.43, 6.618], [2.83, 6.355, 4.84], [4.725, 6.277, 1.202], [2.764, 3.432, 2.155], [0.439, 2.27, 0.011], [8.528, 9.071, 9.626], [7.041, 4.913, 1.108], [3.024, 2.799, 4.753], [6.088, 5.994, 8.153], [9.857, 2.145, 7.598], [0.579, 9.682, 1.1], [4.356, 8.899, 1.534], [0.754, 7.592, 8.421], [1.519, 8.285, 3.478], [7.358, 5.524, 5.8], [1.489, 1.198, 6.026], [9.483, 4.696, 1.451], [5.615, 0.935, 2.265], [7.05, 0.633, 5.69], [0.572, 4.396, 8.482], [7.841, 8.386, 5.107], [2.8, 4.265, 9.753], [5.581, 2.296, 4.907], [0.403, 2.39, 3.31], [4.785, 9.578, 4.126], [2.934, 0.708, 2.79], [1.278, 0.245, 8.543], [7.939, 9.857, 1.769], [8.974, 0.559, 4.122], [2.19, 8.412, 6.771], [6.276, 8.717, 8.406], [2.251, 7.5, 1.053], [4.063, 1.002, 6.537], [0.792, 5.855, 3.259], [4.921, 3.597, 0.779], [2.652, 3.13, 7.389], [8.394, 5.954, 3.552], [7.762, 0.827, 7.915], [3.069, 1.643, 0.191]], "Si": [[9.084, 9.033, 0.982], [9.593, 5.998, 2.387], [8.47, 9.827, 5.379], [3.733, 6.095, 6.18], [5.262, 7.458, 8.131], [4.357, 10.103, 2.657], [2.4, 7.448, 8.138], [8.207, 3.776, 0.976], [3.861, 7.57, 0.734], [3.342, 3.167, 0.674], [6.232, 4.882, 6.927], [5.49, 4.868, 1.64], [0.535, 8.194, 6.841], [9.008, 2.109, 3.515], [7.013, 1.067, 1.475], [1.358, 6.894, 4.397], [1.12, 8.25, 1.907], [7.04, 2.358, 5.703], [2.857, 2.017, 6.247], [0.498, 0.775, 7.244], [9.937, 3.067, 8.95], [7.241, 9.893, 9.007], [2.193, 4.416, 8.272], [7.271, 2.236, 8.677]]}}, "run_times": ["a learned potential's quench at 7 K/ps in LAMMPS, 4 melts to a run, 4 runs (399 to 402 atoms): 4,137 to 4,660 s each on 4 vCPUs (AMD EPYC).", "a learned potential's quench of 6 small cells in LAMMPS (81 atoms): 230 s on 4 vCPUs (AMD EPYC).", "r²SCAN relaxation, 6 runs (78 to 81 atoms): 17 to 76 s each on 16 vCPUs (AMD EPYC, Intel Xeon).", "r²SCAN single point, 6 runs (78 to 81 atoms): 5 to 13 s each on 16 vCPUs (AMD EPYC, Intel Xeon).", "HSE06 single point, 6 runs (78 to 81 atoms): 11 to 24 s each on 16 vCPUs (AMD EPYC)."]}